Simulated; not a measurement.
{"formula": "Cs3Rh2O4", "space_group": "Cmcm", "property": "Bader charges", "method": {"name": "r²SCAN, with Bader's analysis of the density", "program": "our DFT code", "known_error": "In our tests on over 100 crystals, our DFT code's and VASP's mean charges of an element differed by 0.01 e in the median, and by about 0.3 e at most, in perchlorates, where our DFT code's match a calculation with all the electrons."}, "notes": ["A Bader charge is not an oxidation state: in a salt it's usually smaller, and in an alloy it also counts how the atoms share the space.", "Our own script averages the atoms' charges, and gives any maximum of the density on a bond between two like atoms of a non-metal or metalloid to those atoms.", "The remaining notes are on the crystal's structure and ground state.", "r²SCAN can choose the wrong magnetic order, or give one to a crystal that really has none."], "caution": "The crystal's structure or ground state is in some doubt; see the notes after the results.", "structure": {"cell": {"a": 6.565, "b": 10.421, "c": 11.266}, "sites": [["Cs", "4c", 0, 0.1211, 0.25], ["Cs", "8f", 0, 0.196, 0.5806], ["Rh", "8f", 0, 0.4581, 0.1287], ["O", "8e", 0.3027, 0, 0], ["O", "8g", 0.1989, 0.3996, 0.25]], "relaxed_in": "r²SCAN", "starting_structure": "a guess, made by putting other elements into another crystal's structure, and relaxing or resizing it with learned potentials"}, "values": {"mean_charges_e": {"Cs": 0.82, "Rh": 0.91, "O": -1.07}, "mean_basin_volumes_Å3": {"Cs": 32.9, "Rh": 18.7, "O": 14.1}}, "ground_state": {"method": "r²SCAN", "program": "our DFT code", "energy_above_hull_meV_per_atom": 5, "magnetic_order": "ferromagnetic", "kind_of_order_is_decided_in_this_method": false}, "notes_on_the_results": {"notes": ["The remaining notes are on the crystal's structure and ground state.", "The magnetic order is undecided, since the lowest states are too close to rank with confidence.", "Without a U, the gap in r²SCAN of a compound with moments on an open d shell can be several times too narrow.", "The ground state leaves out spin–orbit coupling, which is strong on Rh, and can change or remove the moments, and with them the order and any gap."]}, "run_times": {"this_property": ["Our DFT code, r²SCAN single point with Bader charges (18 atoms, 108 k-points, spin-polarised): 26 s on 16 vCPUs (AMD EPYC)."]}}